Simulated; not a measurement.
{"material": "Pm-3m TiRu(110) on R-3m KDyS₂(10-14)", "family": "metals on semiconductors and insulators", "design": {"substrate": "KDyS2", "film": "TiRu", "fit": 1}, "method": "One abrupt interface between two stoichiometric slabs in vacuum, at 0 K, with the film strained to the substrate. Indices are on the axes of each space group's standard setting. Each crystal was relaxed beforehand in r²SCAN+rVV10 in VASP. The learned potential PET-MAD ranked its faces and endings, and with D3 chose the arrangement, and but for magnetic metals and some other magnets set the film's thinning and inner displacements and each slab's far face, which DFT holds as they are. r²SCAN+rVV10 in our DFT code (PAW, 480 eV, dipole correction) relaxed up to 6 Å on each side of the interface, and the same atoms of each slab alone, for up to three pairs of endings. The values are those of the pair with the highest work of separation less the cost of its two cuts, which is the potential's less what the bare slabs gain in DFT. Band edges are those of the unstrained bulk crystals in HSE06, plus any spin–orbit shift from r²SCAN in VASP, lined up by the atoms' potentials in each slab's middle, and followed to the interface along any field there.", "check_against_measurements": {"summary": "The barriers were compared with published measurements on 249 pairs, whatever face was measured and with a pair's two barriers related by its measured gap, and were 0.45 eV off for electrons and 0.53 for holes (root mean square), with the largest misses on wide gaps. Their differences between two substrates under one metal beat predicting none, though for electrons only narrowly without the gaps of over 5 eV, but those between two metals on one substrate didn't: they were 0.44 eV off against 0.38, though 70% of those measured at 0.2 eV or more had the right sign. The works were compared with those of 62 pairs, mostly from liquid drops on ceramics or glass and then raised by 28% (the median by which the solid metals' calculated surface energies exceed their liquids' measured surface tensions), and were 0.76 J/m² too high on average, most of all on nitrides, SiC and diamond, and their differences were worse than predicting none (1.04 against 0.54 J/m²). The dipole is unchecked. Where two metals' barriers were calculated to differ by 0.65 eV or more, the measured difference was typically a third of that, so a ranking of metals is the calculation's, and may not hold in real contacts. The 25 electron barriers that were calculated at 0.6 eV or less, with 1.5 eV or more for holes, were 0.5 eV too low on average. About a fifth of the library was added after this comparison: most of its magnets, ordered alloys and semimetals, every crystal of over 24 atoms, and those with Pr, Nd or a noble gas. Eleven electron barriers with those metals, seven of them Cr's, were then 0.77 eV off, or 0.43 without Cr on BN, which was 2.2 eV too low. Three more were stopped unfinished.", "properties": {"electron barrier": {"bar": "missed, with an error in a change of substrate of 0.63 eV, against a bar of 0.40 and 1.31 for predicting no change", "least_change_taken_as_resolved": "0.65 eV"}, "hole barrier": {"bar": "missed, with an error in a change of substrate of 0.80 eV, against a bar of 0.40 and 1.71 for predicting no change", "least_change_taken_as_resolved": "0.8 eV"}}, "failed": {"a barrier's change between two metals on one substrate": "an error of 0.44 eV, against a bar of 0.40 and 0.38 for predicting no change", "work of separation": "an error in a change of 1.04 J/m², against a bar of 0.45 and 0.54 for predicting no change"}}, "known_limit": "Against measurements of liquid metals on crystals with a gap, this method's works of separation did worse than predicting no change. They are those of ideal, clean faces, and can be many times the measured ones, above all on diamond, SiC and nitrides. Where our DFT code holds a lanthanide's 4f shell in the core, it uses pslibrary's PAW files with an added f projector. That projector was set by agreement with VASP, so a repeat in VASP isn't wholly independent.", "warnings": ["The 4f electrons of Dy are held in the core, as for a trivalent atom, by pslibrary's PAW files with an added f projector that was set by agreement with VASP.", "Nothing tests how far the two crystals would react in time, or whether this interface could be grown. Other faces, endings or oxygen contents can give very different values."], "substrate": {"formula": "KDyS2", "space_group": "R-3m", "lattice_lengths_A": [4.018, 4.018, 21.822], "face": "(10-14)", "cells_in_the_ending": 1, "outer_planes_before_relaxing": "KDyS, S at 0.4 Å, KDyS at 3.1 Å", "on_the_relaxed_bare_face": "each element's outermost atom lies at a depth of 0.0 Å for K, 0.0 Å for S and 0.4 Å for Dy", "hse06_gap_eV": 3.16, "r2scan_rvv10_gap_without_spin_orbit_coupling_eV": 2.63, "spin_orbit_coupling_included": true, "bare_ionisation_energy_eV": 5.37, "bare_electron_affinity_eV": 2.21}, "film": {"formula": "TiRu", "space_group": "Pm-3m", "lattice_lengths_A": [3.064, 3.064, 3.064], "face": "(110)", "cells_in_the_ending": 1, "outer_planes_before_relaxing": "TiRu, TiRu at 2.2 Å", "on_the_relaxed_bare_face": "each element's outermost atom lies at a depth of 0.0 Å for Ti and 0.2 Å for Ru", "note": "The lattice lengths are the unstrained crystal's, and the bare levels the strained film's.", "bare_work_function_eV": 4.65}, "fit": "8 cells of TiRu(110) on 3 of KDyS₂(10-14), with [1-10] along [20-2-1], in 104.0 Å² and 180 atoms; the film is strained by −0.4% and −1.6% in the plane and +0.7% along its normal", "values": {"electron_barrier_eV": 0.52, "hole_barrier_eV": 2.65, "work_of_separation_J_per_m2": 1.5, "shortest_distance_across_A": 2.51, "interface_dipole_eV": 1.93}, "standard_errors": {}, "definitions": {"electron_barrier_eV": "The substrate's conduction edge less the Fermi level.", "hole_barrier_eV": "The Fermi level less the substrate's valence edge.", "work_of_separation_J_per_m2": "The energy to part the interface into two relaxed slabs, with the film still strained.", "shortest_distance_across_A": "The shortest distance between an atom of the substrate and one of the film.", "interface_dipole_eV": "How far joining raises the film's levels against the substrate's, from where a common vacuum level puts them."}, "search": ["the learned potential PET-MAD, with D3's dispersion, relaxed 32 placings, and has a work of separation of 1.71 J/m² for this one", "KDyS₂ ends, before relaxing and in one cell of its face, in KDyS, S at 0.4 Å, KDyS at 3.1 Å", "TiRu ends, before relaxing and in one cell of its face, in TiRu, TiRu at 2.2 Å", "the potential has no spin, and was given Y in place of Dy"], "other_endings": [], "bonding": "shortest distance across 2.51 Å (Ti–S, the film's atom first); contacts within 1.17 times their covalent radii and 0.7 Å of both atoms' shortest: Ti–S 7.7 per nm² at 2.51–2.66 Å, Ru–S 1.9 per nm² at 2.64–2.67 Å, Ru–Dy 4.8 per nm² at 2.80–3.33 Å, Ru–K 4.8 per nm² at 3.06–3.67 Å", "structure": {"cell_A": [[0.0, 8.628, 0.0], [-12.055, 0.0, 0.0], [0.0, 0.0, 44.8]], "symbols": "S K Dy S S K Dy S S K Dy S S K Dy S S K Dy S S K Dy S S K Dy S S K Dy S S K Dy S S K Dy S S K Dy S S K Dy S S K Dy S S K Dy S S K Dy S S K Dy S S K Dy S S K Dy S S K Dy S S K Dy S S K Dy S Ti Ru Ti Ru Ti Ru Ti Ru Ti Ru Ti Ru Ti Ru Ti Ru Ti Ru Ti Ru Ti Ru Ti Ru Ti Ru Ti Ru Ti Ru Ti Ru Ti Ru Ti Ru Ti Ru Ti Ru Ti Ru Ti Ru Ti Ru Ti Ru Ti Ru Ti Ru Ti Ru Ti Ru Ti Ru Ti Ru Ti Ru Ti Ru Ti Ru Ti Ru Ti Ru Ti Ru Ti Ru Ti Ru Ti Ru Ti Ru Ti Ru Ti Ru Ti Ru Ti Ru Ti Ru Ti Ru Ti Ru Ti Ru", "substrate_atoms": 84, "positions_from_the_learned_potential_A": [[-6.02, 8.45, 6.7], [-8.03, 5.97, 6.71], [-8.04, 1.56, 7.09], [-6.03, 3.48, 7.06], [-8.04, 1.69, 9.73], [-6.03, 7.85, 9.81], [-6.03, 3.6, 9.8], [-8.04, 5.45, 9.98], [-6.03, 3.58, 12.58], [-8.04, 1.14, 12.76], [-8.04, 5.46, 12.76], [-6.03, 7.33, 12.94], [-8.04, 5.45, 15.52], [-6.03, 3.01, 15.7], [-6.03, 7.33, 15.7], [-8.04, 0.57, 15.88], [-6.03, 7.33, 18.45], [-8.04, 4.88, 18.63], [-8.04, 0.57, 18.63], [-6.03, 2.44, 18.81], [-8.0, 0.57, 21.41], [-6.02, 6.72, 21.63], [-6.03, 2.45, 21.48], [-7.98, 4.27, 21.9], [-6.02, 2.44, 25.23], [-8.12, 8.61, 24.39], [-8.23, 4.31, 24.74], [-6.02, 6.21, 25.31], [-2.01, 8.45, 6.7], [-4.01, 5.97, 6.71], [-4.02, 1.56, 7.09], [-2.01, 3.48, 7.06], [-4.02, 1.69, 9.73], [-2.01, 7.85, 9.81], [-2.01, 3.6, 9.8], [-4.02, 5.45, 9.98], [-2.01, 3.58, 12.58], [-4.02, 1.14, 12.76], [-4.02, 5.46, 12.76], [-2.01, 7.33, 12.94], [-4.02, 5.45, 15.52], [-2.01, 3.01, 15.7], [-2.01, 7.33, 15.7], [-4.02, 0.57, 15.88], [-2.01, 7.33, 18.45], [-4.02, 4.88, 18.63], [-4.02, 0.57, 18.63], [-2.01, 2.44, 18.81], [-4.05, 0.57, 21.41], [-2.01, 6.71, 21.49], [-1.99, 2.44, 21.57], [-4.07, 4.27, 21.9], [-1.94, 2.35, 24.34], [-3.93, 8.61, 24.39], [-3.83, 4.31, 24.74], [-1.95, 6.25, 24.48], [-10.04, 8.45, 6.7], [-12.05, 5.97, 6.71], [-0.0, 1.56, 7.09], [-10.04, 3.48, 7.06], [-12.05, 1.69, 9.73], [-10.04, 7.85, 9.81], [-10.05, 3.6, 9.8], [-0.0, 5.45, 9.98], [-10.05, 3.58, 12.58], [-12.06, 1.14, 12.76], [-12.06, 5.46, 12.76], [-10.05, 7.33, 12.94], [-12.06, 5.45, 15.52], [-10.05, 3.01, 15.7], [-10.05, 7.33, 15.7], [-12.06, 0.57, 15.88], [-10.05, 7.33, 18.45], [-12.06, 4.88, 18.63], [-12.06, 0.57, 18.63], [-10.05, 2.44, 18.81], [-12.05, 0.55, 21.35], [-10.04, 6.71, 21.49], [-10.06, 2.44, 21.57], [-0.0, 4.29, 21.69], [-10.11, 2.35, 24.34], [-12.05, 8.59, 24.3], [-0.0, 4.33, 24.53], [-10.1, 6.25, 24.48], [-7.52, 8.58, 38.1], [-9.02, 6.42, 37.92], [-7.52, 6.42, 35.95], [-9.03, 8.58, 35.88], [-7.53, 8.58, 33.73], [-9.03, 6.43, 33.7], [-7.54, 6.42, 31.57], [-9.03, 8.58, 31.57], [-7.54, 8.59, 29.4], [-9.04, 6.42, 29.41], [-7.59, 6.47, 27.29], [-9.02, 8.58, 27.41], [-7.52, 4.27, 38.1], [-9.02, 2.11, 37.92], [-7.52, 2.11, 35.95], [-9.03, 4.27, 35.88], [-7.53, 4.27, 33.73], [-9.03, 2.11, 33.7], [-7.54, 2.11, 31.57], [-9.03, 4.27, 31.56], [-7.54, 4.26, 29.4], [-9.04, 2.12, 29.4], [-7.57, 2.07, 27.25], [-8.98, 4.27, 27.38], [-10.53, 8.58, 38.1], [-12.04, 6.42, 37.92], [-10.54, 6.42, 35.95], [-12.04, 8.58, 35.88], [-10.54, 8.58, 33.73], [-12.04, 6.43, 33.7], [-10.55, 6.43, 31.54], [-12.04, 8.58, 31.56], [-10.56, 8.58, 29.31], [-12.05, 6.41, 29.36], [-10.51, 6.4, 26.92], [-12.05, 8.58, 27.35], [-10.53, 4.27, 38.1], [-12.04, 2.11, 37.92], [-10.54, 2.11, 35.95], [-12.04, 4.27, 35.88], [-10.54, 4.27, 33.73], [-12.04, 2.11, 33.7], [-10.55, 2.11, 31.54], [-12.05, 4.27, 31.56], [-10.56, 4.27, 29.34], [-12.04, 2.13, 29.35], [-10.52, 2.15, 26.93], [-12.04, 4.27, 27.3], [-1.49, 8.58, 38.1], [-3.0, 6.42, 37.92], [-1.49, 6.42, 35.95], [-3.0, 8.58, 35.88], [-1.5, 8.58, 33.73], [-3.0, 6.43, 33.7], [-1.49, 6.43, 31.54], [-3.0, 8.58, 31.57], [-1.48, 8.58, 29.31], [-3.0, 6.42, 29.41], [-1.52, 6.4, 26.93], [-3.01, 8.59, 27.41], [-1.49, 4.27, 38.1], [-3.0, 2.11, 37.92], [-1.49, 2.11, 35.95], [-3.0, 4.27, 35.88], [-1.5, 4.27, 33.73], [-3.0, 2.11, 33.7], [-1.49, 2.11, 31.54], [-3.0, 4.27, 31.56], [-1.48, 4.27, 29.34], [-3.0, 2.12, 29.4], [-1.52, 2.15, 26.93], [-3.05, 4.27, 27.38], [-4.51, 8.58, 38.1], [-6.01, 6.42, 37.92], [-4.51, 6.42, 35.95], [-6.02, 8.58, 35.88], [-4.51, 8.58, 33.73], [-6.02, 6.43, 33.7], [-4.5, 6.42, 31.57], [-6.02, 8.58, 31.55], [-4.49, 8.59, 29.4], [-6.02, 6.41, 29.36], [-4.45, 6.47, 27.29], [-6.02, 8.58, 27.31], [-4.51, 4.27, 38.1], [-6.01, 2.11, 37.92], [-4.51, 2.11, 35.95], [-6.02, 4.27, 35.88], [-4.51, 4.27, 33.73], [-6.02, 2.11, 33.7], [-4.5, 2.11, 31.57], [-6.02, 4.27, 31.55], [-4.5, 4.26, 29.4], [-6.02, 2.13, 29.36], [-4.47, 2.07, 27.25], [-6.02, 4.27, 27.18]], "relaxed_positions_A": [[-6.02, 8.45, 6.7], [-8.03, 5.97, 6.71], [-8.04, 1.56, 7.09], [-6.03, 3.48, 7.06], [-8.04, 1.69, 9.73], [-6.03, 7.85, 9.81], [-6.03, 3.6, 9.8], [-8.04, 5.45, 9.98], [-6.03, 3.58, 12.58], [-8.04, 1.14, 12.76], [-8.04, 5.46, 12.76], [-6.03, 7.33, 12.94], [-8.04, 5.45, 15.52], [-6.03, 3.01, 15.7], [-6.03, 7.33, 15.7], [-8.04, 0.57, 15.88], [-6.03, 7.33, 18.45], [-8.04, 4.88, 18.63], [-8.04, 0.57, 18.63], [-6.03, 2.44, 18.81], [-7.99, 0.57, 21.38], [-6.03, 6.72, 21.65], [-6.03, 2.46, 21.46], [-7.99, 4.27, 21.85], [-6.02, 2.54, 25.15], [-8.07, 8.63, 24.39], [-8.22, 4.31, 24.68], [-6.02, 6.06, 25.24], [-2.01, 8.45, 6.7], [-4.01, 5.97, 6.71], [-4.02, 1.56, 7.09], [-2.01, 3.48, 7.06], [-4.02, 1.69, 9.73], [-2.01, 7.85, 9.81], [-2.01, 3.6, 9.8], [-4.02, 5.45, 9.98], [-2.01, 3.58, 12.58], [-4.02, 1.14, 12.76], [-4.02, 5.46, 12.76], [-2.01, 7.33, 12.94], [-4.02, 5.45, 15.52], [-2.01, 3.01, 15.7], [-2.01, 7.33, 15.7], [-4.02, 0.57, 15.88], [-2.01, 7.33, 18.45], [-4.02, 4.88, 18.63], [-4.02, 0.57, 18.63], [-2.01, 2.44, 18.81], [-4.06, 0.57, 21.38], [-2.0, 6.72, 21.5], [-1.99, 2.45, 21.59], [-4.06, 4.27, 21.86], [-1.93, 2.36, 24.31], [-3.98, 8.63, 24.39], [-3.82, 4.31, 24.68], [-1.96, 6.26, 24.49], [-10.04, 8.45, 6.7], [-12.05, 5.97, 6.71], [0.0, 1.56, 7.09], [-10.04, 3.48, 7.06], [-12.05, 1.69, 9.73], [-10.04, 7.85, 9.81], [-10.05, 3.6, 9.8], [-0.0, 5.45, 9.98], [-10.05, 3.58, 12.58], [-12.06, 1.14, 12.76], [-12.06, 5.46, 12.76], [-10.05, 7.33, 12.94], [-12.06, 5.45, 15.52], [-10.05, 3.01, 15.7], [-10.05, 7.33, 15.7], [-12.06, 0.57, 15.88], [-10.05, 7.33, 18.45], [-12.06, 4.88, 18.63], [-12.06, 0.57, 18.63], [-10.05, 2.44, 18.81], [-12.05, 0.56, 21.33], [-10.05, 6.72, 21.5], [-10.06, 2.45, 21.59], [0.0, 4.29, 21.68], [-10.12, 2.36, 24.31], [-12.05, 8.6, 24.31], [0.0, 4.35, 24.48], [-10.09, 6.26, 24.49], [-7.52, 8.58, 38.13], [-9.03, 6.42, 37.95], [-7.52, 6.42, 35.98], [-9.03, 8.58, 35.91], [-7.53, 8.58, 33.76], [-9.03, 6.43, 33.73], [-7.54, 6.42, 31.58], [-9.04, 8.58, 31.59], [-7.55, 8.59, 29.42], [-9.04, 6.42, 29.43], [-7.57, 6.46, 27.27], [-9.03, 8.6, 27.4], [-7.52, 4.27, 38.13], [-9.03, 2.11, 37.95], [-7.52, 2.11, 35.98], [-9.03, 4.27, 35.91], [-7.53, 4.27, 33.76], [-9.03, 2.11, 33.73], [-7.54, 2.12, 31.58], [-9.04, 4.27, 31.58], [-7.54, 4.26, 29.39], [-9.04, 2.12, 29.42], [-7.56, 2.09, 27.23], [-8.99, 4.27, 27.37], [-10.54, 8.58, 38.13], [-12.04, 6.42, 37.95], [-10.54, 6.42, 35.98], [-12.05, 8.58, 35.91], [-10.54, 8.58, 33.76], [-12.05, 6.43, 33.73], [-10.55, 6.43, 31.55], [-12.05, 8.58, 31.58], [-10.56, 8.58, 29.33], [-12.05, 6.41, 29.41], [-10.5, 6.36, 26.96], [-12.05, 8.6, 27.37], [-10.54, 4.27, 38.13], [-12.04, 2.11, 37.95], [-10.54, 2.11, 35.98], [-12.05, 4.27, 35.91], [-10.54, 4.27, 33.76], [-12.05, 2.11, 33.73], [-10.55, 2.11, 31.55], [-12.05, 4.27, 31.59], [-10.56, 4.27, 29.36], [-12.05, 2.13, 29.39], [-10.51, 2.19, 26.94], [-12.05, 4.27, 27.31], [-1.49, 8.58, 38.13], [-3.0, 6.42, 37.95], [-1.5, 6.42, 35.98], [-3.0, 8.58, 35.91], [-1.5, 8.58, 33.76], [-3.01, 6.43, 33.73], [-1.49, 6.43, 31.55], [-3.0, 8.58, 31.59], [-1.48, 8.58, 29.33], [-3.0, 6.42, 29.43], [-1.54, 6.36, 26.96], [-3.01, 8.6, 27.4], [-1.49, 4.27, 38.13], [-3.0, 2.11, 37.95], [-1.5, 2.11, 35.98], [-3.0, 4.27, 35.91], [-1.5, 4.27, 33.76], [-3.01, 2.11, 33.73], [-1.49, 2.11, 31.55], [-3.0, 4.27, 31.58], [-1.48, 4.27, 29.36], [-3.0, 2.12, 29.42], [-1.54, 2.19, 26.94], [-3.05, 4.27, 27.37], [-4.51, 8.58, 38.13], [-6.01, 6.42, 37.95], [-4.51, 6.42, 35.98], [-6.02, 8.58, 35.91], [-4.51, 8.58, 33.76], [-6.02, 6.43, 33.73], [-4.5, 6.42, 31.57], [-6.02, 8.58, 31.58], [-4.49, 8.59, 29.42], [-6.02, 6.39, 29.39], [-4.47, 6.46, 27.27], [-6.02, 8.59, 27.43], [-4.51, 4.27, 38.13], [-6.01, 2.11, 37.95], [-4.51, 2.11, 35.98], [-6.02, 4.27, 35.91], [-4.51, 4.27, 33.76], [-6.02, 2.11, 33.73], [-4.5, 2.12, 31.57], [-6.02, 4.27, 31.58], [-4.5, 4.26, 29.39], [-6.02, 2.15, 29.39], [-4.49, 2.09, 27.23], [-6.02, 4.27, 27.18]], "largest_force_eV_per_A": 0.044}, "run_times": ["structure search with the learned potential PET-MAD and D3 (180 atoms): 241 s on 16 vCPUs (AMD EPYC).", "r²SCAN+rVV10 potentials and edges of a bulk crystal in our DFT code (4 atoms): 7 s on 16 vCPUs (AMD EPYC).", "HSE06 band edges of a bulk crystal in our DFT code (4 atoms): 57 s on 16 vCPUs (AMD EPYC).", "r²SCAN+rVV10 relaxation of a slab in our DFT code, 3 runs (84 to 180 atoms): 54 to 1,082 s each on 16 vCPUs (AMD EPYC, Intel Xeon).", "r²SCAN+rVV10 single point of a slab in our DFT code (180 atoms): 463 s on 60 vCPUs (Intel Xeon).", "r²SCAN+rVV10 single point of a slab in our DFT code, 2 runs (84 to 96 atoms): 178 to 241 s each on 16 vCPUs (Intel Xeon)."]}